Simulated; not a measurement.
{"formula": "Hf6PdIn2", "space_group": "P-62m", "property": "plasma frequency and Fermi velocity", "method": {"name": "r²SCAN", "program": "The DFT code and BoltzTraP2 26.3.1", "known_error": "In our tests on 28 metals, its plasma frequencies missed the measured ones by 13% in the median and were mostly too high, most of all in the magnets Fe and FeSn, at 1.7 and 2.6 times the measured."}, "notes": ["BoltzTraP2 interpolated the bands from 100 irreducible k-points. The sums over the Fermi surface are at 300 K, without spin–orbit coupling. The plasma frequency is Drude's, unscreened. All electrons are taken to have one mean free path λ, which isn't calculated. Correlations that make electrons heavier are left out."], "caution": "Some of these results are doubtful; see the notes after them.", "structure": {"cell": {"a": 8.087, "c": 3.39}, "sites": [["Hf", "3f", 0.3932, 0, 0], ["Hf", "3g", 0.7407, 0, 0.5], ["Pd", "1a", 0, 0, 0], ["In", "2d", "1/3", "2/3", 0.5]], "relaxed_in": "r²SCAN", "starting_structure": "a guess, made by putting other elements into a known structure and scaling its cell"}, "values": {"plasma_frequency_eV": 3.65, "rms_fermi_velocity_1e5_m_per_s": 3.97, "resistivity_times_mean_free_path_1e-16_ohm_m2": 15.6, "lowest_plasma_frequency_eV": 1.62, "highest_plasma_frequency_eV": 5.89, "resistivity_times_mean_free_path_along_best_axis_1e-16_ohm_m2": 6.29, "resistivity_times_mean_free_path_along_worst_axis_1e-16_ohm_m2": 59.3}, "ground_state": {"method": "r²SCAN", "program": "dft", "energy_above_hull_meV_per_atom": 17, "magnetic_order": "none"}, "notes_on_the_results": {"notes": ["The plasma frequency is 1.62 eV in the ab plane and 5.89 along c, with a root mean square of 3.65. On their own k-mesh, these sums have 0.69 states per eV and atom at the Fermi level.", "The resistivity times λ is 59.3 × 10⁻¹⁶ Ω m² in the ab plane and 6.29 along c, with a harmonic mean of 15.6.", "Its free electrons move almost only along one direction. Such a metal often opens a gap by a Peierls distortion, which needs a larger cell or less symmetry than the relaxation allows."]}, "run_times": {"this_property": ["r²SCAN single point with band energies, 2 runs (9 atoms, 300 k-points): 60 s (bands at 56 k-points) and 77 s (bands at 100 k-points) on 4 vCPUs (Intel Xeon).", "r²SCAN single point with band energies (9 atoms, 300 k-points, bands at 320 k-points): 78 s on 16 vCPUs (Intel Xeon).", "BoltzTraP2, band interpolation and Boltzmann transport, 2 runs (9 atoms, 10 bands): 3 s (56 irreducible k-points) and 3 s (100 irreducible k-points) on 4 vCPUs (AMD EPYC).", "Together these used 30 vCPU-minutes."]}}